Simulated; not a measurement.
{"material": "Fm-3m Au(110) on Pnma YScO₃(001)", "family": "metals on semiconductors and insulators", "design": {"substrate": "YScO3", "film": "Au", "fit": 1}, "method": "One abrupt interface between two stoichiometric slabs in vacuum, at 0 K, with the film strained to the substrate. Indices are on the axes of each space group's standard setting. Each crystal was relaxed beforehand in r²SCAN+rVV10 in VASP. The learned potential PET-MAD ranked its faces and endings, and with D3 chose the arrangement, and but for magnetic metals and some other magnets set the film's thinning and inner displacements and each slab's far face, which DFT holds as they are. r²SCAN+rVV10 in our DFT code (PAW, 480 eV, dipole correction) relaxed up to 6 Å on each side of the interface, and the same atoms of each slab alone, for up to three pairs of endings. The values are those of the pair with the highest work of separation less the cost of its two cuts, which is the potential's less what the bare slabs gain in DFT. Band edges are those of the unstrained bulk crystals in HSE06, plus any spin–orbit shift from r²SCAN in VASP, lined up by the atoms' potentials in each slab's middle, and followed to the interface along any field there.", "check_against_measurements": {"summary": "The barriers were compared with published measurements on 249 pairs, whatever face was measured and with a pair's two barriers related by its measured gap, and were 0.45 eV off for electrons and 0.53 for holes (root mean square), with the largest misses on wide gaps. Their differences between two substrates under one metal beat predicting none, though for electrons only narrowly without the gaps of over 5 eV, but those between two metals on one substrate didn't: they were 0.44 eV off against 0.38, though 70% of those measured at 0.2 eV or more had the right sign. The works were compared with those of 62 pairs, mostly from liquid drops on ceramics or glass and then raised by 28% (the median by which the solid metals' calculated surface energies exceed their liquids' measured surface tensions), and were 0.76 J/m² too high on average, most of all on nitrides, SiC and diamond, and their differences were worse than predicting none (1.04 against 0.54 J/m²). The dipole is unchecked. Where two metals' barriers were calculated to differ by 0.65 eV or more, the measured difference was typically a third of that, so a ranking of metals is the calculation's, and may not hold in real contacts. The 25 electron barriers that were calculated at 0.6 eV or less, with 1.5 eV or more for holes, were 0.5 eV too low on average. About a fifth of the library was added after this comparison: most of its magnets, ordered alloys and semimetals, every crystal of over 24 atoms, and those with Pr, Nd or a noble gas. Eleven electron barriers with those metals, seven of them Cr's, were then 0.77 eV off, or 0.43 without Cr on BN, which was 2.2 eV too low. Three more were stopped unfinished.", "properties": {"electron barrier": {"bar": "missed, with an error in a change of substrate of 0.63 eV, against a bar of 0.40 and 1.31 for predicting no change", "least_change_taken_as_resolved": "0.65 eV"}, "hole barrier": {"bar": "missed, with an error in a change of substrate of 0.80 eV, against a bar of 0.40 and 1.71 for predicting no change", "least_change_taken_as_resolved": "0.8 eV"}}, "failed": {"a barrier's change between two metals on one substrate": "an error of 0.44 eV, against a bar of 0.40 and 0.38 for predicting no change", "work of separation": "an error in a change of 1.04 J/m², against a bar of 0.45 and 0.54 for predicting no change"}}, "known_limit": "Against measurements of liquid metals on crystals with a gap, this method's works of separation did worse than predicting no change. They are those of ideal, clean faces, and can be many times the measured ones, above all on diamond, SiC and nitrides.", "warnings": ["Nothing tests how far the two crystals would react in time, or whether this interface could be grown. Other faces, endings or oxygen contents can give very different values."], "substrate": {"formula": "YScO3", "space_group": "Pnma", "lattice_lengths_A": [5.715, 7.888, 5.417], "face": "(001)", "cells_in_the_ending": 1, "outer_planes_before_relaxing": "O₂, O at 0.3 Å, Y₂Sc₂ at 1.0 Å, O at 1.7 Å", "on_the_relaxed_bare_face": "each element's outermost atom lies at a depth of 0.0 Å for O, 0.7 Å for Y and 0.8 Å for Sc", "hse06_gap_eV": 6.3, "r2scan_rvv10_gap_without_spin_orbit_coupling_eV": 5.03, "spin_orbit_coupling_included": true, "bare_ionisation_energy_eV": 6.72, "bare_electron_affinity_eV": 0.41}, "film": {"formula": "Au", "space_group": "Fm-3m", "lattice_lengths_A": [4.112, 4.112, 4.112], "face": "(110)", "cells_in_the_ending": 1, "outer_planes_before_relaxing": "Au, Au at 1.5 Å, Au at 2.9 Å", "note": "The lattice lengths are the unstrained crystal's, and the bare levels the strained film's.", "bare_work_function_eV": 5.04}, "fit": "4 cells of Au(110) on 1 of YScO₃(001), with [1-10] along [100], in 45.1 Å² and 102 atoms; the film is strained by −1.7% and −4.1% in the plane and +5.0% along its normal", "values": {"electron_barrier_eV": 4.25, "hole_barrier_eV": 2.06, "work_of_separation_J_per_m2": 1.17, "shortest_distance_across_A": 2.17, "interface_dipole_eV": 0.38}, "standard_errors": {}, "definitions": {"electron_barrier_eV": "The substrate's conduction edge less the Fermi level.", "hole_barrier_eV": "The Fermi level less the substrate's valence edge.", "work_of_separation_J_per_m2": "The energy to part the interface into two relaxed slabs, with the film still strained.", "shortest_distance_across_A": "The shortest distance between an atom of the substrate and one of the film.", "interface_dipole_eV": "How far joining raises the film's levels against the substrate's, from where a common vacuum level puts them."}, "search": ["the learned potential PET-MAD, with D3's dispersion, relaxed 32 placings, and has a work of separation of 1.22 J/m² for this one", "YScO₃ ends, before relaxing and in one cell of its face, in O₂, O at 0.3 Å, Y₂Sc₂ at 1.0 Å, O at 1.7 Å"], "other_endings": [], "bonding": "shortest distance across 2.17 Å (Au–O, the film's atom first); contacts within 1.17 times their covalent radii and 0.7 Å of both atoms' shortest: Au–O 4.4 per nm² at 2.17–2.18 Å, Au–Sc 4.4 per nm² at 3.20–3.21 Å, Au–Y 8.9 per nm² at 3.51–3.65 Å", "structure": {"cell_A": [[5.715, 0.0, 0.0], [0.0, 7.888, 0.0], [0.0, 0.0, 44.8]], "symbols": "O O O Y Sc Sc Y O O O O O O Y Sc Sc Y O O O O O O Y Sc Sc Y O O O O O O Y Sc Sc Y O O O O O O Y Sc Sc Y O O O O O O Y Sc Sc Y O O O O O O Y Sc Sc Y O O O Au Au Au Au Au Au Au Au Au Au Au Au Au Au Au Au Au Au Au Au Au Au Au Au Au Au Au Au Au Au Au Au", "substrate_atoms": 70, "positions_from_the_learned_potential_A": [[2.09, 3.76, 7.2], [2.09, 0.18, 7.2], [0.33, 5.92, 7.47], [3.08, 1.97, 7.94], [0.22, 7.85, 7.99], [0.22, 3.98, 7.98], [2.61, 5.92, 7.97], [5.35, 1.97, 8.24], [4.06, 4.49, 9.06], [4.07, 7.34, 9.06], [1.08, 4.36, 9.75], [1.09, 7.46, 9.75], [2.53, 1.97, 10.01], [5.36, 5.91, 10.52], [2.9, 7.87, 10.69], [2.9, 3.96, 10.69], [0.38, 1.97, 10.8], [3.2, 5.92, 11.39], [4.61, 3.38, 11.73], [4.61, 0.57, 11.73], [1.76, 3.41, 12.36], [1.76, 0.53, 12.36], [0.33, 5.92, 12.69], [3.22, 1.97, 13.29], [0.0, 0.0, 13.39], [0.0, 3.94, 13.39], [2.49, 5.92, 13.49], [5.39, 1.97, 14.09], [3.96, 4.48, 14.41], [3.96, 7.36, 14.41], [1.1, 4.48, 15.07], [1.1, 7.36, 15.07], [2.53, 1.97, 15.39], [5.35, 5.92, 15.99], [2.86, 0.0, 16.1], [2.86, 3.94, 16.1], [0.36, 1.97, 16.2], [3.18, 5.92, 16.8], [4.61, 3.41, 17.12], [4.61, 0.53, 17.12], [1.76, 3.41, 17.78], [1.76, 0.53, 17.78], [0.33, 5.92, 18.1], [3.22, 1.97, 18.7], [0.0, 0.0, 18.81], [0.0, 3.94, 18.81], [2.49, 5.92, 18.91], [5.39, 1.97, 19.51], [3.96, 4.48, 19.83], [3.96, 7.36, 19.83], [1.16, 4.5, 20.44], [1.16, 7.33, 20.44], [2.54, 1.97, 20.84], [5.34, 5.91, 21.4], [2.85, 0.01, 21.52], [2.85, 3.93, 21.52], [0.36, 1.97, 21.65], [3.13, 5.92, 22.21], [4.78, 3.7, 22.28], [4.78, 0.24, 22.28], [1.71, 3.39, 23.24], [1.72, 0.55, 23.24], [0.32, 5.92, 23.74], [2.89, 1.97, 24.59], [5.52, 0.03, 24.11], [5.52, 3.91, 24.11], [2.5, 5.92, 24.26], [5.14, 1.97, 24.41], [3.67, 4.19, 24.94], [3.68, 7.63, 24.95], [2.73, 6.03, 37.6], [1.3, 0.11, 36.2], [2.73, 6.03, 34.59], [1.3, 0.11, 33.07], [2.73, 6.03, 31.54], [1.3, 0.12, 30.03], [2.7, 6.04, 28.47], [1.29, 0.11, 26.97], [2.73, 2.08, 37.6], [1.3, 4.06, 36.2], [2.73, 2.08, 34.59], [1.3, 4.06, 33.07], [2.74, 2.09, 31.54], [1.3, 4.04, 30.03], [2.7, 2.09, 28.43], [1.29, 4.07, 26.98], [5.59, 6.03, 37.6], [4.16, 0.11, 36.2], [5.59, 6.03, 34.59], [4.15, 0.11, 33.07], [5.58, 6.03, 31.54], [4.16, 0.11, 29.97], [5.61, 6.03, 28.48], [4.18, 0.12, 27.05], [5.59, 2.08, 37.6], [4.16, 4.06, 36.2], [5.59, 2.08, 34.59], [4.15, 4.06, 33.07], [5.58, 2.09, 31.54], [4.16, 4.06, 29.96], [5.6, 2.08, 28.45], [4.18, 4.08, 27.06]], "relaxed_positions_A": [[2.09, 3.76, 7.2], [2.09, 0.18, 7.2], [0.33, 5.92, 7.47], [3.08, 1.97, 7.94], [0.22, 7.85, 7.99], [0.22, 3.98, 7.98], [2.61, 5.92, 7.97], [5.35, 1.97, 8.24], [4.06, 4.49, 9.06], [4.07, 7.34, 9.06], [1.08, 4.36, 9.75], [1.09, 7.46, 9.75], [2.53, 1.97, 10.01], [5.36, 5.91, 10.52], [2.9, 7.87, 10.69], [2.9, 3.96, 10.69], [0.38, 1.97, 10.8], [3.2, 5.92, 11.39], [4.61, 3.38, 11.73], [4.61, 0.57, 11.73], [1.76, 3.41, 12.36], [1.76, 0.53, 12.36], [0.33, 5.92, 12.69], [3.22, 1.97, 13.29], [0.0, 0.0, 13.39], [0.0, 3.94, 13.39], [2.49, 5.92, 13.49], [5.39, 1.97, 14.09], [3.96, 4.48, 14.41], [3.96, 7.36, 14.41], [1.1, 4.48, 15.07], [1.1, 7.36, 15.07], [2.53, 1.97, 15.39], [5.35, 5.92, 15.99], [2.86, 0.0, 16.1], [2.86, 3.94, 16.1], [0.36, 1.97, 16.2], [3.18, 5.92, 16.8], [4.61, 3.41, 17.12], [4.61, 0.53, 17.12], [1.76, 3.41, 17.78], [1.76, 0.53, 17.78], [0.33, 5.92, 18.1], [3.22, 1.97, 18.7], [0.0, 0.0, 18.81], [0.0, 3.94, 18.81], [2.49, 5.92, 18.91], [5.39, 1.97, 19.51], [3.96, 4.48, 19.83], [3.96, 7.36, 19.83], [1.15, 4.49, 20.46], [1.15, 7.34, 20.46], [2.54, 1.97, 20.85], [5.34, 5.92, 21.4], [2.86, 0.02, 21.51], [2.86, 3.93, 21.51], [0.37, 1.97, 21.63], [3.14, 5.92, 22.21], [4.78, 3.68, 22.3], [4.78, 0.27, 22.31], [1.73, 3.4, 23.25], [1.73, 0.54, 23.25], [0.33, 5.92, 23.74], [2.95, 1.97, 24.54], [5.55, 0.03, 24.11], [5.55, 3.91, 24.11], [2.52, 5.92, 24.25], [5.18, 1.97, 24.48], [3.69, 4.2, 24.95], [3.7, 7.63, 24.96], [2.71, 6.02, 37.58], [1.28, 0.1, 36.17], [2.71, 6.02, 34.57], [1.27, 0.11, 33.05], [2.71, 6.02, 31.52], [1.27, 0.12, 30.04], [2.66, 6.03, 28.49], [1.25, 0.1, 26.98], [2.71, 2.08, 37.58], [1.28, 4.05, 36.17], [2.71, 2.08, 34.57], [1.27, 4.05, 33.05], [2.71, 2.08, 31.52], [1.27, 4.03, 30.03], [2.67, 2.08, 28.41], [1.25, 4.06, 26.98], [5.57, 6.02, 37.58], [4.14, 0.1, 36.17], [5.56, 6.02, 34.57], [4.13, 0.11, 33.05], [5.56, 6.02, 31.53], [4.13, 0.12, 29.97], [5.58, 6.03, 28.49], [4.15, 0.09, 27.07], [5.57, 2.08, 37.58], [4.14, 4.05, 36.17], [5.56, 2.08, 34.57], [4.13, 4.05, 33.05], [5.55, 2.08, 31.53], [4.13, 4.04, 29.96], [5.56, 2.08, 28.45], [4.15, 4.09, 27.07]], "largest_force_eV_per_A": 0.011}, "run_times": ["structure search with the learned potential PET-MAD and D3 (102 atoms): 143 s on 16 vCPUs (AMD EPYC).", "r²SCAN+rVV10 potentials and edges of a bulk crystal in our DFT code (20 atoms): 13 s on 16 vCPUs (AMD EPYC).", "HSE06 band edges of a bulk crystal in our DFT code (20 atoms): 14 s on 60 vCPUs (AMD EPYC).", "r²SCAN+rVV10 relaxation of a slab in our DFT code, 3 runs (32 to 102 atoms): 21 to 420 s each on 16 vCPUs (AMD EPYC).", "r²SCAN+rVV10 single point of a slab in our DFT code, 3 runs (32 to 102 atoms): 17 to 240 s each on 16 vCPUs (AMD EPYC, Intel Xeon)."]}